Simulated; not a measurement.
{"formula": "GdPoAt", "space_group": "Pmmn", "property": "band gap", "method": {"name": "HSE06, without phonons or spin–orbit coupling", "program": "dft", "known_error": "We have no test against measurement on compounds of Po or At, and in our tests on 56 of Tl, Pb or Bi, HSE06 without spin–orbit coupling missed the measured gap by 0.5 eV on average, and was usually too wide."}, "notes": ["Whether the gap is direct is judged in the zone of the magnetic cell, which is twice as large as the crystal's primitive cell and folds its bands.", "Spin–orbit coupling, which is left out, may narrow this gap.", "In our tests on 27 insulators with polonium, it took 0.7 eV off the gap in the median, and up to 1.5.", "HSE06 with spin–orbit coupling isn't set up here for magnets.", "The remaining notes are on the crystal's structure and ground state.", "Nearly all the compounds of At and Po from which the hull is built are copies of like elements' compounds, so a missing competing phase is likelier than usual.", "Spin–orbit coupling, left out unless a result names it, is strong in At. In our r²SCAN tests it raised four astatides' formation energies by 0.2 eV per At atom, lowered KAtF₄'s by as much, and narrowed the astatides' gaps by up to 0.9 eV.", "The ground state's band edges weren't searched for again with spin–orbit coupling, so its gap with that may be too wide. The ground state's two gaps alone don't show whether spin–orbit coupling has inverted the bands.", "r²SCAN+rVV10 can choose the wrong magnetic order, or give one to a crystal that really has none."], "caution": "The crystal's structure or ground state is in some doubt; see the notes after the results.", "values": {"band_gap_eV": 1.64, "gap_type": "indirect", "least_direct_gap_eV": 1.71, "band_gap_with_spin_orbit_eV": null}, "structure": {"origin_choice": 2, "cell": {"a": 4.435, "b": 6.303, "c": 8.859}, "sites": [["Gd", "2a", 0.25, 0.25, 0.1311], ["Po", "2b", 0.25, 0.75, 0.1269], ["At", "2b", 0.25, 0.75, 0.6157]], "relaxed_in": "r²SCAN+rVV10", "starting_structure": "a guess, made by putting other elements into another crystal's structure, with its cell estimated from like compounds, by learned potentials and a fit to DFT's volumes"}, "ground_state": {"method": "r²SCAN+rVV10", "program": "dft", "energy_above_hull_meV_per_atom": 5, "band_gap_eV": 1.37, "band_gap_with_spin_orbit_eV": 0.71, "magnetic_order": "antiferromagnetic"}, "notes_on_the_results": {"notes": ["The remaining notes are on the crystal's structure and ground state.", "The crystal's relaxation moved far from the starting structure."]}, "run_times": {"this_property": ["HSE06 single point with band energies (12 atoms, 20 k-points, bands at 6 k-points, spin-polarised): 2.9 min on 16 vCPUs (Intel Xeon).", "PBEsol+U single point (12 atoms, 6 k-points, spin-polarised): 33 s on 4 vCPUs (Intel Xeon).", "HSE06 single point (12 atoms, 20 k-points, spin-polarised): 67 s on 16 vCPUs (Intel Xeon).", "Together these used 66 vCPU-minutes."]}}